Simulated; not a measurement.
{"formula": "ReClF3", "space_group": "P-1", "property": "band gap", "method": {"name": "HSE06, without phonons or spin–orbit coupling, but for the values that name the coupling", "program": "dft", "known_error": "We have no test on such crystals, and in our tests on other compounds of early transition metals HSE06 was usually wider than the measured gap, mostly an edge of absorption, by 0.4 to 1.0 eV."}, "notes": ["The change that spin–orbit coupling makes to the gap is from HSE06 made self-consistent with it.", "Coordinates of k are in the reciprocal axes of the conventional cell."], "caution": "The crystal's structure or ground state is in some doubt; see the notes after the results.", "values": {"band_gap_eV": 2.53, "gap_type": "indirect, but nearly direct", "valence_top_at": "zone-boundary point k = (0.5, 0.5, −0.5)", "conduction_bottom_at": "zone-boundary point k = (0.5, 0, 0)", "least_direct_gap_eV": 2.56, "least_direct_gap_at": "zone-boundary point k = (0.5, −0.5, 0)", "band_gap_with_spin_orbit_eV": 2.38, "least_direct_gap_with_spin_orbit_eV": 2.4}, "structure": {"cell": {"a": 5.504, "b": 5.347, "c": 5.943, "alpha": 94.33, "beta": 103.42, "gamma": 89.03}, "sites": [["Re", "2i", 0.2031, 0.0485, 0.0707], ["Cl", "2i", 0.1767, 0.2616, 0.3961], ["F", "2i", 0.21, 0.3329, 0.9123], ["F", "2i", 0.3003, 0.7571, 0.2171], ["F", "2i", 0.3461, 0.8868, 0.8284]], "relaxed_in": "r²SCAN+rVV10", "starting_structure": "a guess, made by putting other elements into another crystal's structure, and relaxing or resizing it with learned potentials"}, "ground_state": {"method": "r²SCAN+rVV10", "program": "dft", "energy_above_hull_meV_per_atom": 1, "band_gap_eV": 1.52, "band_gap_with_spin_orbit_eV": 1.42, "magnetic_order": "none"}, "notes_on_the_results": {"notes": ["The remaining notes are on the crystal's structure and ground state.", "The crystal's relaxation moved far from the starting structure."]}, "run_times": {"this_property": ["HSE06 single point with band energies, 2 runs (10 atoms): 11 s (3×3×3 k-mesh, bands at 4 k-points) and 16 s (60 k-points, bands at 8 k-points) on 16 vCPUs (Intel Xeon).", "HSE06+SOC single point with band energies (10 atoms, 3×3×3 k-mesh, bands at 4 k-points): 1.9 min on 16 vCPUs (Intel Xeon).", "Together these used 38 vCPU-minutes."]}}